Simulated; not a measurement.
{"formula": "Ba4LuRe2O12", "space_group": "R-3m", "property": "Bader charges", "method": {"name": "r²SCAN, with Bader's analysis of the density", "program": "our DFT code", "known_error": "In our tests on over 100 crystals, our DFT code's and VASP's mean charges of an element differed by 0.01 e in the median, and by about 0.3 e at most, in perchlorates, where our DFT code's match a calculation with all the electrons."}, "notes": ["Sites are numbered by element in the order of the structure's list, and are given only where an element's atoms differ by 0.05 e or more.", "A Bader charge is not an oxidation state: in a salt it's usually smaller, and in an alloy it also counts how the atoms share the space.", "Our own script averages the atoms' charges, and gives any maximum of the density on a bond between two like atoms of a non-metal or metalloid to those atoms.", "Electrons between the atoms, as in an electride, count as an atom's unless the density has a maximum there.", "The values leave out spin–orbit coupling.", "The remaining notes are on the crystal's structure and ground state.", "Without a U, r²SCAN can turn an insulating oxide or halide with moments into a metal.", "r²SCAN can give a metal moments that are too large, or that the real one lacks, and can choose the wrong order."], "caution": "The crystal's structure or ground state is in some doubt; see the notes after the results.", "structure": {"cell": {"a": 5.807, "c": 28.079}, "sites": [["Ba", "6c", 0, 0, 0.1336], ["Ba", "6c", 0, 0, 0.2893], ["Lu", "3a", 0, 0, 0], ["Re", "6c", 0, 0, 0.4212], ["O", "18h", 0.1553, 0.8447, 0.622], ["O", "18h", 0.1563, 0.8437, 0.4547]], "relaxed_in": "r²SCAN", "starting_structure": "a guess, made by putting other elements into another crystal's structure, and relaxing or resizing it with learned potentials"}, "values": {"mean_charges_e": {"Ba": 1.62, "Lu": 2.17, "Re": 2.96, "O": -1.21}, "charges_of_unlike_sites_e": {"O1": -1.31, "O2": -1.12}, "mean_basin_volumes_Å3": {"Ba": 22.0, "Lu": 11.3, "Re": 8.9, "O": 13.0}}, "ground_state": {"method": "r²SCAN", "program": "our DFT code", "energy_above_hull_meV_per_atom": 0, "magnetic_order": "ferromagnetic"}, "notes_on_the_results": {"notes": ["The remaining notes are on the crystal's structure and ground state.", "The Re ions lie on a symmetry axis and, by a rough count from the net moment, may have their d level partly filled. Uniform strains that split it led to no clearly lower state, but no run started from a Jahn–Teller distortion that alternates from ion to ion. So r²SCAN could have missed a gap that needs such a distortion, or an order of the orbitals or charges.", "The ground state's Fermi level lies about 0.3 eV above a gap of about 2.4 eV, with 1 electron between them for every 19 atoms.", "Spin–orbit coupling takes the ground state's density of states at the Fermi level from 0.27 to 0.34 per eV per atom."]}, "run_times": {"this_property": ["Our DFT code, r²SCAN single point with Bader charges (19 atoms, 392 k-points, spin-polarised): 25 s on 16 vCPUs (AMD EPYC)."]}}